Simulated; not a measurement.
{"property": "nucleation of a metal on a surface: a small cluster, flat against heaped", "metal": "Fe", "atoms": 2, "substrate": "bare AlN(10-10)", "series": ["Fe clusters on bare AlN(10-10), by the number of atoms", "Clusters of 2 atoms on bare AlN(10-10), by the metal", "Clusters of 2 Fe atoms, by the substrate"], "slab": "The slab was cut from the bulk crystal, with 4 bilayers and a bare, relaxed back. The lowest 2 are held. Its cell has 96 atoms.", "method": "Plane-wave PAW DFT, with a dipole correction, a 2×2 k-mesh and 0.03 eV of Gaussian smearing, from which the energies are extrapolated to none. r²SCAN+rVV10 (cutoff 510 eV) chose the structures. PBEsol (510 eV) and rev-vdW-DF2 (510 eV) relaxed those again wherever they give a value, with no wider search. All are on r²SCAN+rVV10's lattice. HSE06+D3(BJ) (510 eV) gives single points on r²SCAN+rVV10's structures. In the DFT code each final energy had a search for lower electronic states with collinear spins, which doesn't try every magnetic order. There is no spin–orbit, zero-point or thermal term, and no vibrations were calculated. The free atom is in each method's lowest state, which needn't be the real atom's.", "search": "The learned potentials PET-MAD-S v1.6.0 and PET-OMat-S v1.0.0 (with D3) and a third one relaxed 350 random, grown and altered starts, and any that split or came within 4.3 Å of its periodic image was dropped. r²SCAN+rVV10 at 450 eV on a 1×1 k-mesh shifted off Γ began to relax 8 of their low structures, and went on with 3, of which 1 had the full settings. A potential also chose some of the relaxations' steps, but every structure here ends on DFT's own forces (at most 0.06 eV/Å, or 0.08 in the other relaxed methods). In PBEsol and rev-vdW-DF2 the lone adatom is a lower one, at another site or spin than the one that is printed, from a separate search for its diffusion in the same cell. The clusters had no such search, so that is left out of the agreement on the binding's sign.", "definitions": "A cluster is heaped if an atom sits on top of others, or stands over 1.2 Å above one and clearly further from the slab, so an upright one counts. Any other is called flat, and can be tilted, puckered or even three-dimensional. Either may be a saddle. One under which a bond of the slab has parted counts apart, as reacted. Reactions, alloying and defects weren't searched for. But for their difference, the energies are of the lower of flat and heaped, and a positive binding is a gain.", "known_errors": "This method missed our own marks against measurements. In r²SCAN+rVV10, dimers' binding on metals had a median error of 47% (0.09 eV; always guessing the measured median gives 34%), too strong in 6 of 14, with the right sign in 10 of 11 changes over 0.1 eV. Lone atoms' binding, nearly all on metals, had a median error of 26% (0.53 eV; always guessing the measured median gives 15%), too strong in 21 of 26, with the right sign in 48 of 62 changes over 0.1 eV. Whether the flat cluster of six is the lower gave the observed wetting in 50 of 59 pairs, and wrongly said 'wets' in 9 and 'does not wet' in 0, while guessing that metals alone are wetted gets 50. No nitride, silica or passivated face was among these. A search of twice the effort from another seed, on 25 random pairs of this sort, ended over 0.1 eV lower for 8 of 129 structures and as much higher for 1 (by at most 1.2 eV, or 11% of that one's binding against free atoms). It found 6 forms that the first hadn't, and missed 3. With a denser mesh (and a metal one layer thicker) or a wider sheet, the binding per atom of 12 clusters of four against free atoms moved by at most 0.09 eV (2%). Heaped less flat moved by at most 0.11 eV (10% of its mean size), but for one case whose new search missed the lowest heap, by 2.0 eV.", "energies_eV": {"binding per atom, against lone adatoms": {"r²SCAN+rVV10": 0.38, "PBEsol": 0.76, "rev-vdW-DF2": 0.76, "HSE06+D3(BJ)": -0.05}, "binding of the last atom, against a lone adatom": {"r²SCAN+rVV10": 0.76, "PBEsol": 1.52, "rev-vdW-DF2": 1.52, "HSE06+D3(BJ)": -0.09}, "energy per atom over the bulk metal": {"r²SCAN+rVV10": 1.78, "PBEsol": 1.94, "rev-vdW-DF2": 1.73}, "binding per atom, against free atoms": {"r²SCAN+rVV10": 3.1, "PBEsol": 3.72, "rev-vdW-DF2": 3.3, "HSE06+D3(BJ)": 2.41}}, "agreement_on_the_sign": {"binding per atom, against lone adatoms": "the methods disagree"}, "forms_not_found": {"heaped": "The potentials' search gave no heaped structure, so DFT tried none."}, "structures_in_r²SCAN+rVV10": {"surface_cell_ang": [[10.56, 0.0], [-4.69, 8.77]], "flat": {"shape": "a line", "raised_atoms": 0, "distances_between_neighbours_ang": [2.18], "each_atom's_nearest_in_the_slab_ang": ["N 1.95", "N 1.95"], "heights_over_the_clean_slab's_highest_atom_but_H_ang": [1.63, 1.63], "largest_move_of_a_slab_atom_but_H_ang": 0.25, "bader_charge_e": 0.03, "atoms'_Hirshfeld_moments_muB": [3.1, 3.1], "moment_of_the_cell_muB": 6.0, "highest_filled_and_lowest_empty_level_on_the_mesh_from_the_vacuum_eV": [-4.28, -3.0], "binding_within_the_cluster_lifted_off_and_frozen_eV": 1.78, "binding_of_that_frozen_cluster_to_the_slab_eV": 4.43, "distance_to_its_periodic_image_ang": 8.7, "atoms_from_its_middle_ang": ["Fe 0.96 0.51 0.00", "Fe -0.96 -0.51 0.00"], "nearest_slab_atoms_ang": ["N 1.86 -0.20 -1.57", "N -0.87 -1.66 -1.57", "Al -2.31 1.16 -1.59", "Al 0.32 2.56 -1.59", "Al 0.19 -0.36 -2.48", "N -0.69 1.29 -2.57", "Al -2.57 -1.86 -2.41", "Al 2.97 1.10 -2.41"]}}, "states_in_HSE06+D3(BJ)": {"flat": {"moment_of_the_cell_muB": 6.0, "highest_filled_and_lowest_empty_level_on_the_mesh_from_the_vacuum_eV": [-4.45, -2.55]}, "clean slab": {"band_edges_from_the_vacuum_on_a_2x2_mesh_through_Gamma_eV": [-6.3, -2.43]}}, "lone_adatom": {"binding_against_the_free_atom_eV": {"r²SCAN+rVV10": 2.73, "PBEsol": 2.96, "rev-vdW-DF2": 2.54, "HSE06+D3(BJ)": 2.46}, "in_r²SCAN+rVV10": {"each_atom's_nearest_in_the_slab_ang": ["N 1.95"], "heights_over_the_clean_slab's_highest_atom_but_H_ang": [1.66], "largest_move_of_a_slab_atom_but_H_ang": 0.26, "bader_charge_e": 0.02, "atoms'_Hirshfeld_moments_muB": [3.8], "moment_of_the_cell_muB": 4.0, "highest_filled_and_lowest_empty_level_on_the_mesh_from_the_vacuum_eV": [-4.48, -2.86]}}, "free_atom's_unpaired_electrons": {"r²SCAN+rVV10": 4.0, "PBEsol": 4.0, "rev-vdW-DF2": 4.0, "HSE06+D3(BJ)": 4.0}, "bulk_metal_cohesive_energy_eV": {"r²SCAN+rVV10": 4.88, "PBEsol": 5.66, "rev-vdW-DF2": 5.03}, "clean_slab_in_r²SCAN+rVV10": {"band_edges_from_the_vacuum_on_a_2x2_mesh_through_Gamma_eV": [-5.83, -2.68]}, "run_times": ["relaxations with a learned potential, and not DFT, 5 runs (97 to 98 atoms): 1 to 10 s each on one shared H100.", "search for a cluster's structures on the learned potential PET-MAD-S v1.6.0, 2 runs (97 to 98 atoms): 153 to 252 s each on 8 vCPUs (AMD EPYC, Intel Xeon).", "search for a cluster's structures on the learned potential PET-OMat-S v1.0.0, 2 runs (97 to 98 atoms): 112 to 269 s each on 8 vCPUs (AMD EPYC, Intel Xeon).", "r²SCAN+rVV10 points of a first look at a cluster, in the DFT code, 10 runs (97 to 98 atoms): 10 to 30 s each on one H100.", "r²SCAN+rVV10 points of a first look at a cluster (first steps chosen on PET-MAD-S v1.6.0, corrected to them), in the DFT code, 2 runs (97 to 98 atoms): 18 to 21 s each on one H100.", "r²SCAN+rVV10 points of a first look at a cluster (first steps chosen on PET-OMat-S v1.0.0, corrected to them), in the DFT code, 4 runs (97 to 98 atoms): 21 to 30 s each on one H100.", "r²SCAN+rVV10 points that relax a cluster (first steps chosen on PET-OMat-S v1.0.0, corrected to them), in the DFT code, 3 runs (97 to 98 atoms): 16 to 33 s each on one H100.", "r²SCAN+rVV10 points that relax a cluster, in the DFT code, 3 runs (97 to 98 atoms): 8 to 11 s each on one H100.", "r²SCAN+rVV10 points that relax a cluster (first steps chosen on PET-MAD-S v1.6.0, corrected to them), in the DFT code (98 atoms): 20 s on one H100.", "r²SCAN+rVV10 points that relax a cluster, with the search for lower states (first steps chosen on PET-OMat-S v1.0.0, corrected to them), in the DFT code (98 atoms): 38 s on one H100.", "PBEsol points that relax a cluster, with the search for lower states (first steps chosen on PET-OMat-S v1.0.0, corrected to them), in the DFT code (98 atoms): 28 s on one H100.", "rev-vdW-DF2 points that relax a cluster, with the search for lower states (first steps chosen on PET-OMat-S v1.0.0, corrected to them), in the DFT code (98 atoms): 27 s on one H100.", "HSE06+D3(BJ) single point of a cluster on its slab, with the search for lower states, in the DFT code, 2 runs (97 to 98 atoms): 76 s each on one H100.", "r²SCAN+rVV10 single points of a cluster lifted off its slab, with the search for lower states, in the DFT code (2 atoms): 23 s on one H100.", "r²SCAN+rVV10 relaxation of a clean slab (96 atoms): 105 s on 16 vCPUs (AMD EPYC).", "test of whether clusters break a slab's bonds, on the learned potential PET-MAD-S v1.6.0 (100 atoms): 179 s on 4 vCPUs (AMD EPYC).", "test of whether clusters break a slab's bonds, on the learned potential PET-OMat-S v1.0.0 (100 atoms): 126 s on 4 vCPUs (AMD EPYC).", "drawing of a cluster's random starts, 14 runs (97 to 102 atoms): 3 to 6 s each on 4 vCPUs (AMD EPYC).", "r²SCAN+rVV10 points that relax a cluster, with the search for lower states, in the DFT code, 2 runs (97 atoms): 19 to 21 s each on one H100.", "PBEsol relaxation of a clean slab, 2 runs (96 atoms): 12 to 35 s each on 16 vCPUs (AMD EPYC).", "PBEsol points that relax a cluster, with the search for lower states, in the DFT code (97 atoms): 23 s on one H100.", "rev-vdW-DF2 relaxation of a clean slab, 2 runs (96 atoms): 19 to 56 s each on 16 vCPUs (AMD EPYC).", "rev-vdW-DF2 points that relax a cluster, with the search for lower states, in the DFT code (97 atoms): 19 s on one H100.", "r²SCAN+rVV10 single point of a clean slab, with the search for lower states, in the DFT code (96 atoms): 53 s on 16 vCPUs (AMD EPYC).", "r²SCAN+rVV10 states of a free atom in the DFT code (1 atoms): 74 s on 8 vCPUs (AMD EPYC).", "r²SCAN+rVV10 relaxation of a bulk metal in the DFT code (1 atoms): 10 s on 8 vCPUs (AMD EPYC).", "r²SCAN+rVV10 single point of a clean slab, for its band edges, in the DFT code (96 atoms): 10 s on one H200.", "PBEsol single point of a clean slab, with the search for lower states, in the DFT code (96 atoms): 61 s on 16 vCPUs (AMD EPYC).", "PBEsol states of a free atom in the DFT code (1 atoms): 42 s on 8 vCPUs (AMD EPYC).", "PBEsol relaxation of a bulk metal in the DFT code (1 atoms): 9 s on 8 vCPUs (AMD EPYC).", "rev-vdW-DF2 single point of a clean slab, with the search for lower states, in the DFT code (96 atoms): 62 s on 16 vCPUs (AMD EPYC).", "rev-vdW-DF2 states of a free atom in the DFT code (1 atoms): 270 s on 8 vCPUs (AMD EPYC).", "rev-vdW-DF2 relaxation of a bulk metal in the DFT code (1 atoms): 11 s on 8 vCPUs (AMD EPYC).", "HSE06+D3(BJ) single point of a clean slab, with the search for lower states, in the DFT code (96 atoms): 27 s on one H200.", "HSE06+D3(BJ) states of a free atom in the DFT code (1 atoms): 283 s on 8 vCPUs (Intel Xeon).", "HSE06+D3(BJ) single point of a clean slab, for its band edges, in the DFT code (96 atoms): 9 s on one H100."]}